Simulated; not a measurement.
{"material": "I4/mcm Co₂B(110) on P6₃/m PrBr₃(11-20)", "family": "metals on semiconductors and insulators", "design": {"substrate": "PrBr3", "film": "Co2B", "fit": 1}, "method": "One abrupt interface between two stoichiometric slabs in vacuum, at 0 K, with the film strained to the substrate. Indices are on the axes of each space group's standard setting. Each crystal was relaxed beforehand in r²SCAN+rVV10 in VASP. The learned potential PET-MAD ranked its faces and endings, and with D3 chose the arrangement, and but for magnetic metals and some other magnets set the film's thinning and inner displacements and each slab's far face, which DFT holds as they are. r²SCAN+rVV10 in our DFT code (PAW, 480 eV, dipole correction) relaxed up to 6 Å on each side of the interface, and the same atoms of each slab alone, for up to three pairs of endings. The values are those of the pair with the highest work of separation less the cost of its two cuts, which is the potential's less what the bare slabs gain in DFT. Band edges are those of the unstrained bulk crystals in HSE06, plus any spin–orbit shift from r²SCAN in VASP, lined up by the atoms' potentials in each slab's middle, and followed to the interface along any field there.", "check_against_measurements": {"summary": "The barriers were compared with published measurements on 249 pairs, whatever face was measured and with a pair's two barriers related by its measured gap, and were 0.45 eV off for electrons and 0.53 for holes (root mean square), with the largest misses on wide gaps. Their differences between two substrates under one metal beat predicting none, though for electrons only narrowly without the gaps of over 5 eV, but those between two metals on one substrate didn't: they were 0.44 eV off against 0.38, though 70% of those measured at 0.2 eV or more had the right sign. The works were compared with those of 62 pairs, mostly from liquid drops on ceramics or glass and then raised by 28% (the median by which the solid metals' calculated surface energies exceed their liquids' measured surface tensions), and were 0.76 J/m² too high on average, most of all on nitrides, SiC and diamond, and their differences were worse than predicting none (1.04 against 0.54 J/m²). The dipole is unchecked. Where two metals' barriers were calculated to differ by 0.65 eV or more, the measured difference was typically a third of that, so a ranking of metals is the calculation's, and may not hold in real contacts. The 25 electron barriers that were calculated at 0.6 eV or less, with 1.5 eV or more for holes, were 0.5 eV too low on average. About a fifth of the library was added after this comparison: most of its magnets, ordered alloys and semimetals, every crystal of over 24 atoms, and those with Pr, Nd or a noble gas. Eleven electron barriers with those metals, seven of them Cr's, were then 0.77 eV off, or 0.43 without Cr on BN, which was 2.2 eV too low. Three more were stopped unfinished.", "properties": {"electron barrier": {"bar": "missed, with an error in a change of substrate of 0.63 eV, against a bar of 0.40 and 1.31 for predicting no change", "least_change_taken_as_resolved": "0.65 eV"}, "hole barrier": {"bar": "missed, with an error in a change of substrate of 0.80 eV, against a bar of 0.40 and 1.71 for predicting no change", "least_change_taken_as_resolved": "0.8 eV"}}, "failed": {"a barrier's change between two metals on one substrate": "an error of 0.44 eV, against a bar of 0.40 and 0.38 for predicting no change", "work of separation": "an error in a change of 1.04 J/m², against a bar of 0.45 and 0.54 for predicting no change"}}, "known_limit": "Against measurements of liquid metals on crystals with a gap, this method's works of separation did worse than predicting no change. They are those of ideal, clean faces, and can be many times the measured ones, above all on diamond, SiC and nitrides.", "warnings": ["The 4f electrons of Pr are held in the core, as for a trivalent atom, by pslibrary's PAW files with an added f projector that was set by agreement with VASP.", "In real PrBr₃, 4f levels can lie inside this gap, which may then be narrower by over 1 eV, with a higher valence edge, and neither code has them.", "Nothing tests how far the two crystals would react in time, or whether this interface could be grown. Other faces, endings or oxygen contents can give very different values."], "caution": "Some of these results are doubtful; see the notes after them.", "substrate": {"formula": "PrBr3", "space_group": "P6_3/m", "lattice_lengths_A": [7.934, 7.934, 4.442], "face": "(11-20)", "cells_in_the_ending": 1, "outer_planes_before_relaxing": "Br, Br at 0.8 Å, Br at 1.3 Å, Pr₂ at 2.1 Å (the cut goes through a plane of Br₂, and leaves it partly filled, with Br)", "on_the_relaxed_bare_face": "each element's outermost atom lies at a depth of 0.0 Å for Br and 2.0 Å for Pr", "hse06_gap_eV": 4.31, "r2scan_rvv10_gap_without_spin_orbit_coupling_eV": 3.87, "spin_orbit_coupling_included": true, "bare_ionisation_energy_eV": 7.73, "bare_electron_affinity_eV": 3.42}, "film": {"formula": "Co2B", "space_group": "I4/mcm", "lattice_lengths_A": [4.914, 4.914, 4.244], "face": "(110)", "cells_in_the_ending": 1, "outer_planes_before_relaxing": "Co₂, Co at 1.2 Å, B₂ at 1.7 Å, Co at 2.3 Å", "on_the_relaxed_bare_face": "each element's outermost atom lies at a depth of 0.0 Å for Co and 1.6 Å for B", "note": "The lattice lengths are the unstrained crystal's, and the bare levels the strained film's.", "bare_work_function_eV": 4.7}, "fit": "4 cells of Co₂B(110) on 1 of PrBr₃(11-20), with [001] along [0001], in 61.0 Å² and 136 atoms; the film is strained by +4.7% and −1.1% in the plane and −1.9% along its normal", "values": {"electron_barrier_eV": 0.89, "hole_barrier_eV": 3.42, "work_of_separation_J_per_m2": 0.6, "shortest_distance_across_A": 2.44, "interface_dipole_eV": 0.39}, "standard_errors": {}, "definitions": {"electron_barrier_eV": "The substrate's conduction edge less the Fermi level.", "hole_barrier_eV": "The Fermi level less the substrate's valence edge.", "work_of_separation_J_per_m2": "The energy to part the interface into two relaxed slabs, with the film still strained.", "shortest_distance_across_A": "The shortest distance between an atom of the substrate and one of the film.", "interface_dipole_eV": "How far joining raises the film's levels against the substrate's, from where a common vacuum level puts them."}, "search": ["the learned potential PET-MAD, with D3's dispersion, relaxed 32 placings of 2 pairs of endings, and has a work of separation of 0.79 J/m² for this one", "PrBr₃ ends, before relaxing and in one cell of its face, in Br, Br at 0.8 Å, Br at 1.3 Å, Pr₂ at 2.1 Å (the cut goes through a plane of Br₂, and leaves it partly filled, with Br)", "Co₂B ends, before relaxing and in one cell of its face, in Co₂, Co at 1.2 Å, B₂ at 1.7 Å, Co at 2.3 Å", "the potential has no spin, and was given La in place of Pr and Ni in place of Co", "in the search, ferromagnetic Co₂B kept its bulk's structure throughout"], "other_endings": ["in the same DFT with Co₂B ending in Co, B₂ at 0.6 Å, Co at 1.1 Å, Co₂ at 2.3 Å, which ranks 0.13 J/m² behind: electron barrier 0.64 eV, hole barrier 3.67 eV, dipole +0.54 eV and work of separation 0.45 J/m², with a bare work function of 4.60 eV for Co₂B and Co–Br nearest across (its joined cell's furthest atom, of Br, moved 0.59 Å)"], "bonding": "shortest distance across 2.44 Å (Co–Br, the film's atom first); contacts within 1.17 times their covalent radii and 0.7 Å of both atoms' shortest: Co–Br 9.8 per nm² at 2.44–2.77 Å", "structure": {"cell_A": [[4.442, 0.0, 0.0], [0.0, 13.743, 0.0], [0.0, 0.0, 48.0]], "symbols": "Br Br Br Pr Pr Br Br Br Br Br Br Pr Pr Br Br Br Br Br Br Pr Pr Br Br Br Br Br Br Pr Pr Br Br Br Br Br Br Pr Pr Br Br Br Co B B Co Co Co Co B B Co Co Co Co B B Co Co Co Co B B Co Co Co Co B B Co Co Co Co B B Co Co Co Co B B Co Co Co Co B B Co Co Co Co B B Co Co Co Co B B Co Co Co Co B B Co Co Co Co B B Co Co Co Co B B Co Co Co Co B B Co Co Co Co B B Co Co Co Co B B Co Co Co", "substrate_atoms": 40, "positions_from_the_learned_potential_A": [[3.33, 11.34, 6.95], [1.11, 0.58, 7.68], [1.11, 4.04, 7.97], [3.33, 2.32, 9.06], [1.11, 11.47, 8.98], [3.33, 9.44, 9.84], [3.33, 13.16, 10.26], [3.33, 4.83, 10.89], [1.11, 2.03, 11.17], [1.11, 7.45, 11.76], [1.11, 11.1, 12.15], [3.33, 9.16, 13.03], [1.11, 4.58, 13.03], [3.33, 2.64, 13.87], [3.33, 6.28, 14.29], [3.33, 11.69, 14.89], [1.11, 8.92, 15.13], [1.11, 0.59, 15.73], [1.11, 4.23, 16.15], [3.33, 2.29, 16.99], [1.11, 11.45, 16.99], [3.33, 9.51, 17.83], [3.33, 13.15, 18.25], [3.33, 4.82, 18.86], [1.11, 2.05, 19.1], [1.11, 7.46, 19.7], [1.11, 11.1, 20.12], [3.33, 9.16, 20.96], [1.11, 4.58, 20.96], [3.33, 2.53, 21.73], [3.33, 6.24, 22.24], [3.32, 11.48, 23.16], [1.1, 8.8, 23.25], [1.12, 0.33, 23.68], [1.13, 4.25, 24.07], [3.36, 2.17, 24.63], [1.08, 11.17, 25.21], [3.28, 9.34, 26.38], [3.31, 13.03, 26.4], [1.16, 2.2, 26.64], [4.34, 4.28, 41.05], [1.01, 6.0, 40.49], [3.23, 6.0, 40.49], [4.34, 7.72, 39.94], [4.34, 3.13, 38.79], [4.34, 5.44, 38.79], [4.34, 7.72, 37.64], [3.23, 6.0, 37.09], [1.01, 6.0, 37.09], [4.34, 4.28, 36.53], [4.34, 6.56, 35.38], [4.34, 8.88, 35.38], [4.34, 4.28, 34.23], [1.01, 6.0, 33.68], [3.23, 6.0, 33.68], [4.34, 7.72, 33.12], [4.34, 3.13, 31.97], [4.34, 5.44, 31.97], [4.34, 7.72, 30.83], [3.23, 6.0, 30.27], [1.01, 6.0, 30.27], [4.34, 4.28, 29.72], [4.34, 6.56, 28.57], [4.34, 8.88, 28.57], [4.34, 11.15, 41.05], [1.01, 12.87, 40.49], [3.23, 12.87, 40.49], [4.34, 0.85, 39.94], [4.34, 10.0, 38.79], [4.34, 12.31, 38.79], [4.34, 0.85, 37.64], [3.23, 12.87, 37.09], [1.01, 12.87, 37.09], [4.34, 11.15, 36.53], [4.34, 13.43, 35.38], [4.34, 2.01, 35.38], [4.34, 11.15, 34.23], [1.01, 12.87, 33.68], [3.23, 12.87, 33.68], [4.34, 0.85, 33.12], [4.34, 10.0, 31.97], [4.34, 12.31, 31.97], [4.34, 0.85, 30.83], [3.23, 12.87, 30.27], [1.01, 12.87, 30.27], [4.34, 11.15, 29.72], [4.34, 13.43, 28.57], [4.34, 2.01, 28.57], [2.12, 7.72, 41.05], [3.23, 9.44, 40.49], [1.01, 9.44, 40.49], [2.12, 11.15, 39.94], [2.12, 6.56, 38.79], [2.12, 8.88, 38.79], [2.12, 11.15, 37.64], [1.01, 9.44, 37.09], [3.23, 9.44, 37.09], [2.12, 7.72, 36.53], [2.12, 10.0, 35.38], [2.12, 12.31, 35.38], [2.12, 7.72, 34.23], [3.23, 9.44, 33.68], [1.01, 9.44, 33.68], [2.12, 11.15, 33.12], [2.12, 6.56, 31.97], [2.12, 8.88, 31.97], [2.12, 11.15, 30.83], [1.01, 9.44, 30.27], [3.23, 9.44, 30.27], [2.12, 7.72, 29.72], [2.12, 10.0, 28.57], [2.12, 12.31, 28.57], [2.12, 0.85, 41.05], [3.23, 2.57, 40.49], [1.01, 2.57, 40.49], [2.12, 4.28, 39.94], [2.12, 13.43, 38.79], [2.12, 2.01, 38.79], [2.12, 4.28, 37.64], [1.01, 2.57, 37.09], [3.23, 2.57, 37.09], [2.12, 0.85, 36.53], [2.12, 3.13, 35.38], [2.12, 5.44, 35.38], [2.12, 0.85, 34.23], [3.23, 2.57, 33.68], [1.01, 2.57, 33.68], [2.12, 4.28, 33.12], [2.12, 13.43, 31.97], [2.12, 2.01, 31.97], [2.12, 4.28, 30.83], [1.01, 2.57, 30.27], [3.23, 2.57, 30.27], [2.12, 0.85, 29.72], [2.12, 3.13, 28.57], [2.12, 5.44, 28.57]], "relaxed_positions_A": [[3.33, 11.34, 6.95], [1.11, 0.58, 7.68], [1.11, 4.04, 7.97], [3.33, 2.32, 9.06], [1.11, 11.47, 8.98], [3.33, 9.44, 9.84], [3.33, 13.16, 10.26], [3.33, 4.83, 10.89], [1.11, 2.03, 11.17], [1.11, 7.45, 11.76], [1.11, 11.1, 12.15], [3.33, 9.16, 13.03], [1.11, 4.58, 13.03], [3.33, 2.64, 13.87], [3.33, 6.28, 14.29], [3.33, 11.69, 14.89], [1.11, 8.92, 15.13], [1.11, 0.59, 15.73], [1.11, 4.23, 16.15], [3.33, 2.29, 16.99], [1.11, 11.45, 16.99], [3.33, 9.51, 17.83], [3.33, 13.15, 18.25], [3.33, 4.82, 18.86], [1.11, 2.05, 19.1], [1.11, 7.46, 19.7], [1.11, 11.1, 20.12], [3.33, 9.16, 20.96], [1.11, 4.58, 20.96], [3.33, 2.58, 21.69], [3.33, 6.24, 22.18], [3.31, 11.42, 23.16], [1.1, 8.77, 23.12], [1.12, 0.39, 23.56], [1.12, 4.24, 24.03], [3.35, 2.14, 24.62], [1.11, 11.08, 25.35], [3.3, 9.16, 26.19], [3.35, 13.06, 26.25], [1.15, 2.13, 26.6], [4.35, 4.29, 41.02], [1.02, 6.01, 40.47], [3.24, 6.01, 40.47], [4.35, 7.73, 39.91], [4.35, 3.13, 38.76], [4.35, 5.45, 38.76], [4.35, 7.73, 37.61], [3.24, 6.01, 37.06], [1.02, 6.01, 37.06], [4.35, 4.29, 36.5], [4.35, 6.57, 35.36], [4.35, 8.88, 35.36], [4.35, 4.29, 34.21], [1.02, 6.01, 33.65], [3.24, 6.01, 33.65], [4.35, 7.74, 33.12], [4.35, 3.1, 31.92], [4.35, 5.47, 31.95], [4.35, 7.79, 30.75], [3.37, 6.02, 30.22], [0.88, 6.01, 30.22], [4.34, 4.24, 29.65], [4.37, 6.53, 28.53], [4.32, 8.9, 28.6], [4.35, 11.16, 41.02], [1.02, 12.88, 40.47], [3.24, 12.88, 40.47], [4.35, 0.85, 39.91], [4.35, 10.0, 38.76], [4.35, 12.32, 38.76], [4.35, 0.85, 37.61], [3.24, 12.88, 37.06], [1.02, 12.88, 37.06], [4.35, 11.16, 36.5], [4.35, 13.44, 35.36], [4.35, 2.01, 35.36], [4.35, 11.16, 34.21], [1.02, 12.88, 33.65], [3.24, 12.88, 33.65], [4.35, 0.86, 33.12], [4.35, 9.97, 31.91], [4.36, 12.32, 31.94], [4.34, 0.88, 30.79], [3.35, 12.86, 30.23], [0.9, 12.87, 30.19], [4.36, 11.08, 29.63], [4.3, 13.42, 28.56], [4.35, 2.04, 28.72], [2.13, 7.73, 41.02], [3.24, 9.44, 40.47], [1.02, 9.44, 40.47], [2.13, 11.16, 39.91], [2.13, 6.57, 38.76], [2.13, 8.88, 38.76], [2.13, 11.16, 37.61], [1.02, 9.44, 37.06], [3.24, 9.44, 37.06], [2.13, 7.73, 36.5], [2.13, 10.0, 35.36], [2.13, 12.32, 35.36], [2.13, 7.73, 34.21], [3.24, 9.44, 33.65], [1.02, 9.44, 33.65], [2.13, 11.16, 33.12], [2.13, 6.54, 31.92], [2.13, 8.9, 31.94], [2.13, 11.19, 30.75], [1.17, 9.43, 30.16], [3.1, 9.44, 30.18], [2.13, 7.65, 29.64], [2.12, 10.0, 28.42], [2.1, 12.3, 28.61], [2.13, 0.85, 41.02], [3.24, 2.57, 40.47], [1.02, 2.57, 40.47], [2.13, 4.29, 39.91], [2.13, 13.44, 38.76], [2.13, 2.01, 38.76], [2.13, 4.29, 37.61], [1.02, 2.57, 37.06], [3.24, 2.57, 37.06], [2.13, 0.85, 36.5], [2.13, 3.13, 35.36], [2.13, 5.45, 35.36], [2.13, 0.85, 34.21], [3.24, 2.57, 33.65], [1.02, 2.57, 33.65], [2.13, 4.3, 33.12], [2.13, 13.39, 31.92], [2.13, 2.02, 31.97], [2.12, 4.35, 30.78], [1.16, 2.57, 30.25], [3.09, 2.57, 30.23], [2.13, 0.78, 29.69], [2.14, 3.18, 28.57], [2.15, 5.48, 28.64]], "largest_force_eV_per_A": 0.078}, "notes_on_the_results": {"warnings": ["PrBr₃'s bare levels, and so the dipole, are those of its partly filled plane, and may be far from a real surface's. So may the line-up, where the crystals hardly bond."]}, "run_times": ["structure search with the learned potential PET-MAD and D3 (136 atoms): 248 s on 16 vCPUs (AMD EPYC).", "r²SCAN+rVV10 potentials and edges of a bulk crystal in our DFT code (8 atoms): 11 s on 16 vCPUs (Intel Xeon).", "HSE06 band edges of a bulk crystal in our DFT code (8 atoms): 16 s on 16 vCPUs (AMD EPYC).", "r²SCAN+rVV10 relaxation of a slab in our DFT code, 7 runs (40 to 136 atoms): 28 to 4,731 s each on 16 vCPUs (AMD EPYC, Intel Xeon).", "r²SCAN+rVV10 single point of a slab in our DFT code, 2 runs (136 atoms): 831 to 1,227 s each on 60 vCPUs (AMD EPYC, Intel Xeon).", "r²SCAN+rVV10 single point of a slab in our DFT code, 3 runs (40 to 96 atoms): 55 to 315 s each on 16 vCPUs (AMD EPYC, Intel Xeon)."]}